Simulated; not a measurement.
{"material": "F-43m ZnSe(111)A on P-6m2 InSe(0001)", "family": "junctions of semiconductors and insulators", "design": {"substrate": "InSe P-6m2", "film": "ZnSe", "fit": 1}, "method": "One abrupt interface between two stoichiometric slabs in vacuum, at 0 K, with the film strained to the substrate. Indices are on the axes of each space group's standard setting. Each crystal was relaxed beforehand in r²SCAN+rVV10 in VASP. The learned potential PET-MAD ranked its faces and endings, and with D3 chose the arrangement, and but for magnetic metals and some other magnets set the film's thinning and inner displacements and each slab's far face, which DFT holds as they are. r²SCAN+rVV10 in our DFT code (PAW, 480 eV, dipole correction) relaxed up to 6 Å on each side of the interface, and the same atoms of each slab alone, for up to three pairs of endings. The values are those of the pair with the highest work of separation less the cost of its two cuts, which is the potential's less what the bare slabs gain in DFT. Band edges are those of the unstrained bulk crystals in HSE06, plus any spin–orbit shift from r²SCAN in VASP, lined up by the atoms' potentials in each slab's middle, and followed to the interface along any field there.", "check_against_measurements": {"summary": "The valence offsets were compared with published measurements on 103 pairs, whatever face was measured, and the conduction offsets on 40, many of them derived from measured gaps. They were 0.91 and 0.93 eV off (root mean square). Half of the valence offsets were within 0.38 eV, but 19 missed by over 1 eV, and the worst by 3.9 eV. Sorted afterwards, those with a face that is said to be made neutral by a partly filled plane, or with a warning of a field, did no better than predicting no change, and those with a gap of over 6 eV were about 1.2 eV off. The work and the dipole are unchecked. About a fifth of the library was added after this comparison: most of its magnets, ordered alloys and semimetals, every crystal of over 24 atoms, and those with Pr, Nd or a noble gas.", "properties": {"valence offset": {"bar": "missed, with a mean error in a change of 0.92 eV, against a bar of 0.35 and 1.76 for predicting no change", "least_change_taken_as_resolved": "0.95 eV"}, "conduction offset": {"bar": "missed, with a mean error in a change of 0.70 eV, against a bar of 0.35 and 1.42 for predicting no change", "least_change_taken_as_resolved": "0.95 eV"}}}, "known_limit": "Our DFT code often warns that a k-mesh, which is shifted off Γ, lacks the crystal's symmetry. For 107 bulk crystals with that warning, the HSE06 gaps were within 0.1 eV of VASP's. Its effect on the slabs is untested.", "warnings": ["Nothing tests how far the two crystals would react in time, or whether this interface could be grown. Other faces, endings or oxygen contents can give very different values."], "caution": "Some of these results are doubtful; see the notes after them.", "substrate": {"formula": "InSe", "space_group": "P-6m2", "lattice_lengths_A": [4.026, 4.026, 16.891], "face": "(0001)", "cells_in_the_ending": 1, "outer_planes_before_relaxing": "Se, In at 1.3 Å", "on_the_relaxed_bare_face": "each element's outermost atom lies at a depth of 0.0 Å for Se and 1.3 Å for In", "hse06_gap_eV": 1.1, "r2scan_rvv10_gap_without_spin_orbit_coupling_eV": 0.79, "spin_orbit_coupling_included": true, "bare_ionisation_energy_eV": 5.66, "bare_electron_affinity_eV": 4.56}, "film": {"formula": "ZnSe", "space_group": "F-43m", "lattice_lengths_A": [5.645, 5.645, 5.645], "face": "(111)A", "cells_in_the_ending": 4, "outer_planes_before_relaxing": "Zn₃, Se₄ at 0.8 Å", "on_the_relaxed_bare_face": "each element's outermost atom lies at a depth of 0.0 Å for Zn and 0.1 Å for Se", "note": "The lattice lengths are the unstrained crystal's, and the bare levels the strained film's.", "hse06_gap_eV": 2.34, "r2scan_rvv10_gap_without_spin_orbit_coupling_eV": 1.87, "spin_orbit_coupling_included": true, "bare_ionisation_energy_eV": 5.53, "bare_electron_affinity_eV": 3.18}, "fit": "4 cells of ZnSe(111)A on 4 of InSe(0001), with [1-10] along [11-20], in 56.1 Å² and 120 atoms; the film is strained by +0.9% and +0.9% in the plane and −0.4% along its normal", "values": {"valence_offset_eV": 0.63, "conduction_offset_eV": 1.87, "work_of_separation_J_per_m2": 0.36, "shortest_distance_across_A": 2.93, "interface_dipole_eV": 0.49, "alignment": "staggered (type II), with the lower conduction edge in InSe and the higher valence edge in ZnSe"}, "standard_errors": {}, "definitions": {"valence_offset_eV": "The film's valence edge less the substrate's.", "conduction_offset_eV": "The film's conduction edge less the substrate's.", "work_of_separation_J_per_m2": "The energy to part the interface into two relaxed slabs, with the film still strained.", "shortest_distance_across_A": "The shortest distance between an atom of the substrate and one of the film.", "interface_dipole_eV": "How far joining raises the film's levels against the substrate's, from where a common vacuum level puts them."}, "search": ["the learned potential PET-MAD, with D3's dispersion, relaxed 32 placings of 2 pairs of endings, and has a work of separation of 0.44 J/m² for this one", "InSe ends, before relaxing and in one cell of its face, in Se, In at 1.3 Å", "ZnSe(111)A is made neutral by a partly filled outer plane, and ends, before relaxing and in 4 cells of its face, in Zn₃, Se₄ at 0.8 Å"], "other_endings": ["in the same DFT with ZnSe ending in Se, Zn₄ at 2.4 Å, which ranks 0.51 J/m² behind: valence offset −0.72 eV, conduction offset +0.52 eV, dipole −0.03 eV and work of separation 0.17 J/m², with a bare ionisation energy of 6.35 eV for ZnSe and Se–Se nearest across (its joined cell's furthest atom, of Se, moved 2.44 Å; less sure, for a rearranged joined cell and a rearranged bare slab)"], "bonding": "shortest distance across 2.93 Å (Zn–Se, the film's atom first); contacts within 1.17 times their covalent radii and 0.7 Å of both atoms' shortest: none", "structure": {"cell_A": [[8.052, 0.0, 0.0], [-4.026, 6.973, 0.0], [0.0, 0.0, 67.2]], "symbols": "Se In In Se Se In In Se Se In In Se Se In In Se Se In In Se Se In In Se Se In In Se Se In In Se Se In In Se Se In In Se Se In In Se Se In In Se Se In In Se Se In In Se Se In In Se Se In In Se Zn Se Se Se Se Zn Zn Zn Zn Se Se Se Se Zn Zn Zn Zn Se Se Se Se Zn Zn Zn Zn Se Se Se Se Zn Zn Zn Zn Se Se Se Se Zn Zn Zn Zn Se Se Se Se Zn Zn Zn Zn Se Se Se Se Zn Zn Zn", "substrate_atoms": 64, "positions_from_the_learned_potential_A": [[0.0, 0.01, 6.57], [0.0, 2.33, 7.84], [0.0, 2.32, 10.63], [0.0, 0.0, 11.89], [2.01, 1.16, 15.02], [0.0, 0.0, 16.28], [0.0, 0.0, 19.07], [2.01, 1.16, 20.34], [0.0, 0.0, 23.46], [0.0, 2.32, 24.73], [0.0, 2.32, 27.52], [0.0, 0.0, 28.79], [2.01, 1.16, 31.91], [8.05, 0.0, 33.17], [0.04, 0.01, 35.96], [2.02, 1.16, 37.28], [-2.01, 3.49, 6.57], [-2.01, 5.82, 7.84], [-2.01, 5.81, 10.63], [-2.01, 3.49, 11.89], [0.0, 4.65, 15.02], [-2.01, 3.49, 16.28], [-2.01, 3.49, 19.07], [0.0, 4.65, 20.34], [-2.01, 3.49, 23.46], [-2.01, 5.81, 24.73], [-2.01, 5.81, 27.52], [-2.01, 3.49, 28.79], [0.0, 4.65, 31.91], [6.04, 3.49, 33.16], [6.04, 3.48, 35.96], [0.01, 4.64, 37.22], [4.03, 0.01, 6.57], [4.03, 2.33, 7.84], [4.03, 2.32, 10.63], [4.03, -0.0, 11.89], [6.04, 1.16, 15.02], [4.03, -0.0, 16.28], [4.03, -0.0, 19.07], [6.04, 1.16, 20.34], [4.03, -0.0, 23.46], [4.03, 2.32, 24.73], [4.03, 2.32, 27.52], [4.03, -0.0, 28.79], [6.04, 1.16, 31.91], [4.03, 0.0, 33.17], [3.99, 0.01, 35.96], [6.04, 1.14, 37.22], [2.02, 3.49, 6.57], [2.02, 5.82, 7.84], [2.01, 5.81, 10.63], [2.01, 3.49, 11.89], [4.03, 4.65, 15.02], [2.01, 3.49, 16.28], [2.01, 3.49, 19.07], [4.03, 4.65, 20.34], [2.01, 3.49, 23.46], [2.01, 5.81, 24.73], [2.01, 5.81, 27.52], [2.01, 3.49, 28.79], [4.03, 4.65, 31.91], [2.01, 3.49, 33.17], [2.02, 3.44, 35.96], [4.02, 4.65, 37.22], [2.03, 5.81, 60.63], [2.05, 3.55, 59.87], [-1.98, 3.48, 59.98], [3.99, 6.93, 59.88], [0.09, 6.94, 59.86], [2.03, 1.16, 59.15], [6.07, 1.32, 58.95], [4.2, 4.57, 58.96], [-0.11, 4.56, 58.95], [2.04, 1.16, 56.67], [6.07, 1.16, 56.53], [4.06, 4.64, 56.53], [0.02, 4.64, 56.53], [-1.99, 5.81, 55.78], [2.04, 5.81, 55.78], [4.05, 2.32, 55.78], [0.03, 2.32, 55.78], [-1.99, 5.81, 53.33], [2.04, 5.81, 53.33], [4.05, 2.32, 53.33], [0.03, 2.32, 53.33], [-1.99, 3.48, 52.53], [2.04, 3.48, 52.53], [0.03, 6.97, 52.53], [-4.0, 6.97, 52.53], [-1.99, 3.48, 50.09], [2.04, 3.48, 50.09], [0.03, 6.97, 50.09], [-4.0, 6.97, 50.09], [6.07, 1.16, 49.29], [2.04, 1.16, 49.29], [0.03, 4.64, 49.29], [4.05, 4.64, 49.29], [6.07, 1.16, 46.84], [2.04, 1.16, 46.84], [0.03, 4.64, 46.84], [4.05, 4.64, 46.84], [2.04, 5.81, 46.04], [-1.99, 5.81, 46.04], [0.03, 2.32, 46.04], [4.05, 2.32, 46.04], [2.03, 5.8, 43.61], [-2.0, 5.81, 43.62], [0.02, 2.31, 43.61], [4.04, 2.31, 43.62], [2.03, 3.48, 42.77], [-1.99, 3.48, 42.85], [-4.01, 6.97, 42.77], [0.02, 6.97, 42.77], [2.03, 3.31, 40.34], [-2.0, 3.48, 40.38], [0.16, 0.08, 40.34], [3.88, 0.08, 40.34], [6.05, 1.01, 40.04], [3.91, 4.72, 40.04], [0.14, 4.72, 40.04]], "relaxed_positions_A": [[0.0, 0.01, 6.57], [0.0, 2.33, 7.84], [0.0, 2.32, 10.63], [0.0, 0.0, 11.89], [2.01, 1.16, 15.02], [0.0, 0.0, 16.28], [0.0, 0.0, 19.07], [2.01, 1.16, 20.34], [0.0, 0.0, 23.46], [0.0, 2.32, 24.73], [0.0, 2.32, 27.52], [0.0, 0.0, 28.79], [2.01, 1.16, 31.91], [8.05, 0.0, 33.17], [0.04, 0.02, 35.96], [2.01, 1.16, 37.27], [-2.01, 3.49, 6.57], [-2.01, 5.82, 7.84], [-2.01, 5.81, 10.63], [-2.01, 3.49, 11.89], [0.0, 4.65, 15.02], [-2.01, 3.49, 16.28], [-2.01, 3.49, 19.07], [0.0, 4.65, 20.34], [-2.01, 3.49, 23.46], [-2.01, 5.81, 24.73], [-2.01, 5.81, 27.52], [-2.01, 3.49, 28.79], [0.0, 4.65, 31.91], [6.04, 3.49, 33.17], [6.04, 3.49, 35.95], [0.01, 4.65, 37.2], [4.03, 0.01, 6.57], [4.03, 2.33, 7.84], [4.03, 2.32, 10.63], [4.03, 0.0, 11.89], [6.04, 1.16, 15.02], [4.03, 0.0, 16.28], [4.03, 0.0, 19.07], [6.04, 1.16, 20.34], [4.03, 0.0, 23.46], [4.03, 2.32, 24.73], [4.03, 2.32, 27.52], [4.03, 0.0, 28.79], [6.04, 1.16, 31.91], [4.02, 0.0, 33.17], [3.99, 0.02, 35.96], [6.04, 1.15, 37.2], [2.02, 3.49, 6.57], [2.02, 5.82, 7.84], [2.01, 5.81, 10.63], [2.01, 3.49, 11.89], [4.03, 4.65, 15.02], [2.01, 3.49, 16.28], [2.01, 3.49, 19.07], [4.03, 4.65, 20.34], [2.01, 3.49, 23.46], [2.01, 5.81, 24.73], [2.01, 5.81, 27.52], [2.01, 3.49, 28.79], [4.03, 4.65, 31.91], [2.01, 3.49, 33.17], [2.01, 3.44, 35.96], [4.02, 4.65, 37.19], [2.03, 5.8, 60.64], [2.04, 3.55, 59.87], [-1.98, 3.48, 59.99], [3.99, 6.93, 59.88], [0.08, 6.93, 59.86], [2.03, 1.15, 59.16], [6.06, 1.32, 58.95], [4.2, 4.56, 58.96], [-0.11, 4.55, 58.96], [2.03, 1.15, 56.67], [6.06, 1.15, 56.53], [4.05, 4.63, 56.53], [0.02, 4.63, 56.53], [-1.99, 5.8, 55.78], [2.03, 5.8, 55.78], [4.05, 2.31, 55.78], [0.02, 2.31, 55.78], [-1.99, 5.8, 53.33], [2.03, 5.8, 53.33], [4.05, 2.31, 53.33], [0.02, 2.31, 53.33], [-1.99, 3.47, 52.54], [2.03, 3.47, 52.54], [0.02, 6.96, 52.54], [-4.0, 6.96, 52.54], [-1.99, 3.47, 50.09], [2.03, 3.47, 50.09], [0.02, 6.96, 50.09], [-4.0, 6.96, 50.09], [6.06, 1.15, 49.29], [2.03, 1.15, 49.29], [0.02, 4.64, 49.29], [4.05, 4.64, 49.29], [6.06, 1.15, 46.84], [2.03, 1.15, 46.84], [0.02, 4.64, 46.84], [4.05, 4.64, 46.84], [2.03, 5.8, 46.05], [-1.99, 5.8, 46.05], [0.02, 2.31, 46.05], [4.05, 2.31, 46.05], [2.02, 5.8, 43.59], [-2.0, 5.81, 43.61], [0.02, 2.31, 43.61], [4.03, 2.31, 43.61], [2.03, 3.47, 42.77], [-2.0, 3.48, 42.85], [-4.01, 6.97, 42.77], [0.01, 6.97, 42.77], [2.02, 3.31, 40.33], [-2.0, 3.48, 40.37], [0.16, 0.08, 40.33], [3.87, 0.09, 40.33], [6.04, 1.0, 40.12], [3.91, 4.71, 40.12], [0.14, 4.72, 40.12]], "largest_force_eV_per_A": 0.006}, "notes_on_the_results": {"warnings": ["ZnSe's bare levels, and so the dipole, are those of its partly filled plane, and may be far from a real surface's. So may the line-up, where the crystals hardly bond."]}, "run_times": ["structure search with the learned potential PET-MAD and D3 (120 atoms): 198 s on 16 vCPUs (AMD EPYC).", "r²SCAN+rVV10 potentials and edges of a bulk crystal in our DFT code, 2 runs (2 to 8 atoms): 5 to 7 s each on 16 vCPUs (AMD EPYC, Intel Xeon).", "HSE06 band edges of a bulk crystal in our DFT code, 2 runs (2 to 8 atoms): 6 to 10 s each on 16 vCPUs (AMD EPYC).", "r²SCAN+rVV10 relaxation of a slab in our DFT code, 5 runs (56 to 120 atoms): 29 to 367 s each on 16 vCPUs (Intel Xeon).", "r²SCAN+rVV10 single point of a slab in our DFT code, 5 runs (56 to 120 atoms): 96 to 462 s each on 16 vCPUs (Intel Xeon)."]}